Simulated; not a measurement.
{"formula": "MoMn", "space_group": "R-3m", "property": "magnetic ground state among collinear orders", "method": {"name": "r²SCAN", "program": "dft", "known_error": "On metals of V to Ni other than oxides and halides in our tests, it told rightly whether a magnet has a net moment or is an antiferromagnet in 82 of 96, made strong magnets' net moments 14% too large on average, and gave moments to 13 of 22 that have no magnetic order. Its competing phases and elements may have used any of our builds. Put on one zero, their energies agreed within 0.13 meV per atom in nine of ten, but about one magnetic run in fifty ended in another state."}, "notes": ["The moments are spins alone, and a site's is that within a sphere whose radius is about 0.4 of its atom's shortest bond.", "A label such as Mo1 counts that element's sites, in the structure's order.", "Plain r²SCAN's moments in the antiferromagnetic metals that we tested were about right where the measured ones are large, but 1 to 2 μB too high where those are about 2 μB or less. Plain r²SCAN also gives moments, small or large, to many metals that have no magnetic order."], "caution": "Some of these results are doubtful; see the notes after them.", "structure": {"cell": {"a": 4.905, "c": 52.557}, "sites": [["Mo", "3a", 0, 0, 0], ["Mo", "6c", 0, 0, 0.0823], ["Mo", "6c", 0, 0, 0.1768], ["Mo", "6c", 0, 0, 0.226], ["Mo", "6c", 0, 0, 0.2731], ["Mo", "6c", 0, 0, 0.3227], ["Mo", "6c", 0, 0, 0.4187], ["Mn", "3b", 0, 0, 0.5], ["Mn", "18h", 0.161, 0.839, 0.6278], ["Mn", "18h", 0.1614, 0.8386, 0.1288]], "relaxed_in": "r²SCAN", "starting_structure": "a guess, made by putting other elements into another crystal's structure, and relaxing or resizing it with learned potentials"}, "values": {"magnetic_order": "antiferromagnetic", "kind_of_order_is_decided_in_this_method": true, "net_moment_μB_per_formula_unit": 0.0, "site_moments_μB": {"Mo1": [0.49, -0.49], "Mo2": [0.06, -0.06], "Mo4": [0.06, -0.06], "Mo5": [0.06, -0.06], "Mo7": [0.07, -0.07], "Mn1": [2.86, -2.86], "Mn2": [2.63, -2.63, 2.57, -2.57], "Mn3": [2.8, -2.8, 2.71, -2.71]}, "list_of_orders": [{"order": "the ground state's order (spins opposed in 2/3 of the Mn2–Mn2 pairs at 2.37 Å, 2/3 of the Mn3–Mn3 pairs at 2.37 Å, all of the Mn1–Mn3 pairs at 2.47 Å and none of the Mn2–Mn2 pairs at 4.37 Å)", "energy_meV_per_magnetic_atom": -189}, {"order": "spins opposed in 2/3 of the Mn2–Mn2 pairs at 2.37 Å, 2/3 of the Mn3–Mn3 pairs at 2.37 Å, all of the Mn1–Mn3 pairs at 2.47 Å and all of the Mn2–Mn2 pairs at 4.37 Å", "energy_meV_per_magnetic_atom": -187}, {"order": "spins opposed in 2/3 of the Mn2–Mn2 pairs at 2.37 Å, 2/3 of the Mn3–Mn3 pairs at 2.37 Å, half of the Mn1–Mn3 pairs at 2.47 Å and none of the Mn2–Mn2 pairs at 4.37 Å", "energy_meV_per_magnetic_atom": -164}, {"order": "parallel spins (2.1 μB on Mn)", "energy_meV_per_magnetic_atom": 0}]}, "ground_state": {"method": "r²SCAN", "program": "dft", "energy_above_hull_meV_per_atom": 114}, "notes_on_the_results": {"notes": ["By their coarse meshes of k-points, the list's energies can be several meV off.", "Another structure of this formula, one built by analogy with a form of VMo, in space group Cmmm, lies 23 meV per atom below the crystal.", "Spins are opposed in 2/3 of the Mn2–Mn2 pairs at 2.37 Å and in 2/3 of the Mn3–Mn3 pairs at 2.38 Å.", "This is the lowest state found from 90 collinear starts. The list's distances and energies, per Mn, are from rougher runs with fewer k-points, on one structure close to the final one. With the two compared states relaxed and with the full k-points, this state lies 109 meV per Mn below the state that parallel spins led to. Some spins of a parallel start turned over by themselves, so there is no relaxed parallel state to compare with. The list leaves out further states, from −124 up.", "By our own fit to the orders' energies, the couplings compete. So a non-collinear order, which this search leaves out, may be lower.", "In its magnetic order, a distortion strains the crystal by up to 0.8% and shifts atoms by up to 0.05 Å, which is averaged out in the structure that is given."]}}